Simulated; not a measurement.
{"series": "Adsorption of the hydrides of group 15 on hydroxylated monoclinic HfO₂(001), with 7.6 bridging OH per nm²", "what_changes": "the element", "about": "These values are gathered from the members' own records, and the series may have further members that aren't given here. A pair of members is compared in the methods that have both. The methods disagree on it if two put it in opposite orders, each by more than any stated margin, and it's otherwise too close to tell if one is within that margin. Signs are counted likewise. A percentage is null where the mean size is within the margin. Agreement between methods doesn't show that they're right.", "quantities": [{"quantity": "adsorption energy, in eV", "methods_and_checks": ["Plane-wave PAW DFT, with one adsorbate in a periodic slab's cell. A learned potential proposed the poses, r²SCAN+rVV10 relaxed the best, and the other functionals took its lowest structure, which they relaxed again on metals and left as it was elsewhere, so another form may be lower in them. Each value is for the lowest structure found in which the adsorbate stays whole, counted from the clean slab and the free adsorbate, and is negative for binding. A member that reacted in every start, or in effect in its lowest structure, is missing. Reactions weren't searched for and no barrier was calculated, so a member with no remark on a lower product may be only metastable too. Members can also differ in their cell, as each one's coverage shows, and unlike surfaces in their slab's thickness and in how fully they're ended."], "members": [{"member": "NH3", "note": "0.9 per nm²; N bonded to the surface's Hf at 2.37 Å, hydrogen-bonded; its class is unchecked against measurements", "r²SCAN+rVV10": -1.19, "rev-vdW-DF2": -1.05, "RPBE-D3": -0.98, "HSE06-D3": -1.13, "ωB97M-V": -1.17}, {"member": "PH3", "note": "0.9 per nm²; P bonded to the surface's Hf at 2.96 Å; its class is unchecked against measurements", "r²SCAN+rVV10": -0.56, "rev-vdW-DF2": -0.46, "RPBE-D3": -0.42, "HSE06-D3": -0.63, "ωB97M-V": -0.55}, {"member": "AsH3", "note": "0.9 per nm²; As bonded to the surface's Hf at 3.06 Å; its class is unchecked against measurements", "r²SCAN+rVV10": -0.48, "rev-vdW-DF2": -0.36, "RPBE-D3": -0.35, "HSE06-D3": -0.58, "ωB97M-V": -0.5}], "agreement": {"margin": 0.05, "all methods": {"on_each_member's_sign": {"agree": 3, "disagree": 0}, "on_each_pair's_order": {"agree": 2, "disagree": 0, "too_close_to_tell": 1}}, "rev-vdW-DF2 against r²SCAN+rVV10": {"on_each_member's_sign": {"agree": 3, "disagree": 0}, "on_each_pair's_order": {"agree": 3, "disagree": 0}, "mean_difference": 0.12, "mean_absolute_difference_as_percent_of_the_mean_size": 16.1, "mean_absolute_difference_in_changes_between_members_as_percent_of_their_mean_size": 5.6}, "RPBE-D3 against r²SCAN+rVV10": {"on_each_member's_sign": {"agree": 3, "disagree": 0}, "on_each_pair's_order": {"agree": 3, "disagree": 0}, "mean_difference": 0.16, "mean_absolute_difference_as_percent_of_the_mean_size": 21.5, "mean_absolute_difference_in_changes_between_members_as_percent_of_their_mean_size": 11.3}, "HSE06-D3 against r²SCAN+rVV10": {"on_each_member's_sign": {"agree": 3, "disagree": 0}, "on_each_pair's_order": {"agree": 2, "disagree": 0, "too_close_to_tell": 1}, "mean_difference": -0.0367, "mean_absolute_difference_as_percent_of_the_mean_size": 10.3, "mean_absolute_difference_in_changes_between_members_as_percent_of_their_mean_size": 22.5}, "ωB97M-V against r²SCAN+rVV10": {"on_each_member's_sign": {"agree": 3, "disagree": 0}, "on_each_pair's_order": {"agree": 2, "disagree": 0, "too_close_to_tell": 1}, "mean_difference": 0.00333, "mean_absolute_difference_as_percent_of_the_mean_size": 2.2, "mean_absolute_difference_in_changes_between_members_as_percent_of_their_mean_size": 5.6}}}]}